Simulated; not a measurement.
{"formula": "ScTi3Mn8", "space_group": "Cm", "property": "altermagnetism and spin splitting", "method": {"name": "r²SCAN", "program": "dft", "known_error": "Its classing of a given order agreed with a second analysis for all 137 antiferromagnets in our tests, so it is as sure as the calculated order and structure."}, "notes": ["The remaining notes are on the crystal's structure and ground state.", "r²SCAN can give a metal moments that are too large, or that the real one lacks, and can choose the wrong order.", "r²SCAN's large moments on Mn made several metals' volumes over 5% too large in our tests."], "caution": "The crystal's structure or ground state is in some doubt; see the notes after the results.", "structure": {"cell": {"a": 8.395, "b": 5.143, "c": 8.298, "beta": 92.14}, "sites": [["Sc", "2a", 0, 0, 0], ["Ti", "2a", 0.0126, 0, 0.6217], ["Ti", "2a", 0.6686, 0, 0.133], ["Ti", "2a", 0.6835, 0, 0.5028], ["Mn", "2a", 0.1897, 0, 0.3126], ["Mn", "2a", 0.3358, 0, 0.0612], ["Mn", "2a", 0.347, 0, 0.5638], ["Mn", "2a", 0.5163, 0, 0.8119], ["Mn", "4b", 0.2548, 0.2515, 0.8081], ["Mn", "4b", 0.4473, 0.2524, 0.3179]], "relaxed_in": "r²SCAN", "starting_structure": "a guess, made by putting other elements into another crystal's structure, and relaxing or resizing it with learned potentials"}, "values": {"is_altermagnet": false, "largest_spin_moment_within_a_sphere_μB": 3.17}, "ground_state": {"method": "r²SCAN", "program": "dft", "energy_above_hull_meV_per_atom": 19, "magnetic_order": "antiferromagnetic", "kind_of_order_is_decided_in_this_method": false}, "notes_on_the_results": {"notes": ["In the calculated order, spins are opposed in all of the Mn4–Mn5 pairs at 2.38 Å and in all of the Mn1–Mn6 pairs at 2.40 Å. An element's sites are numbered as they come in the structure. The real crystal's pattern can be another.", "It isn't an altermagnet, since a translation takes one spin's atoms to the other's, which makes the two spins' bands the same at every k-point. None of the orders that were searched is one.", "The remaining notes are on the crystal's structure and ground state.", "The crystal's relaxation began in space group P3m1 with 12 atoms in the primitive cell, and didn't keep that symmetry.", "Started from a learned potential's guess instead, DFT relaxes the crystal into another form, with space group Cm and 14.76 Å³ per atom, which is 21 meV per atom lower, and which the energy above the hull doesn't count.", "The magnetic order is undecided, since the lowest states are too close to rank with confidence.", "Against the structure on which the magnetic orders were first compared, the lowest one's relaxation strains the crystal by up to 6.1% and shifts atoms by up to 0.15 Å."]}}